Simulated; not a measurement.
{"formula": "Ti3Ru4Al", "space_group": "R-3m", "property": "orbital make-up of the electronic states", "method": {"name": "r²SCAN, with Löwdin's projections of the states", "program": "our DFT code", "known_error": "In our tests on 61 crystals, our DFT code and VASP agreed within 0.05 eV on a centre and 1 point on a share nine times in ten, but another choice of orbitals often changes a share by 10 to 60% of itself, and typically moves a centre by 0.1 eV, or by 0.3 for an early metal's d and 0.7 for a metal's p."}, "notes": ["Our DFT code projects the states on free atoms' orbitals, made orthogonal by Löwdin's method, and our own script averages over energy, so counts and shares are approximate.", "A shell's centre is the mean energy of the middle 80% of its filled states, over all its element's atoms, and its marks are the means around their 10% and 90% points. Its count includes its share of the bonds, so a formally empty shell has one too.", "Energies are from the Fermi level, and states are counted down to −12 eV, or −17 for Ti 3d and Al 3p. A shell may have gaps between its marks, so its centre is a mean and needn't be a level. Weight in a distant band can pull a mark far out, and the centre too.", "Densities of states are of both spins, and are converged to about 5%, except beside narrow peaks and in dips. Those at the Fermi level are averaged over about 0.1 eV, so beside a steep edge they take in its tail.", "The rest of the states lies in shells that aren't named, such as most elements' outer s, or in no orbital, as between the atoms. Most metals' empty p shells aren't projected on, so their neighbours' counts and shares take in part of that weight."], "structure": {"cell": {"a": 4.312, "c": 21.036}, "sites": [["Ti", "3a", 0, 0, 0], ["Ti", "6c", 0, 0, 0.2465], ["Ru", "6c", 0, 0, 0.1234], ["Ru", "6c", 0, 0, 0.3745], ["Al", "3b", 0, 0, 0.5]], "relaxed_in": "r²SCAN", "starting_structure": "a guess, made by putting other elements into a known structure and scaling its cell"}, "values": {"filled_shells": {"Ti 3d": {"electrons_per_atom": 2.7, "centre_eV": -2.27, "lower_mark_eV": -4.1, "upper_mark_eV": -0.5}, "Ru 4d": {"electrons_per_atom": 7.4, "centre_eV": -2.4, "lower_mark_eV": -4.1, "upper_mark_eV": -0.8}, "Al 3p": {"electrons_per_atom": 2.2, "centre_eV": -3.29, "lower_mark_eV": -5.1, "upper_mark_eV": -0.7}}, "states_at_the_fermi_level_per_eV_per_atom": 0.5, "mean_states_per_eV_per_atom_in_ranges_from_the_fermi_level": {"−1.5 to 0 eV": 1.03, "−0.3 to 0 eV": 0.71, "0 to 0.3 eV": 0.3, "0 to 1.5 eV": 0.23}, "shares_at_the_fermi_level_percent": {"Ti 3d": 33, "Ru 4d": 33, "Al 3p": 9, "the rest": 25}, "states_at_the_fermi_level_per_eV_per_atom_of_its_element": {"Ti 3d": 0.44, "Ru 4d": 0.33, "Al 3p": 0.35}}, "ground_state": {"method": "r²SCAN", "program": "our DFT code", "energy_above_hull_meV_per_atom": 7, "magnetic_order": "none"}, "notes_on_the_results": {"notes": ["Within 1.5 eV of the Fermi level the density of states, per eV and atom and averaged over about 0.1 eV, is highest (1.52) at −1.20 eV. Within 1.5 eV of the Fermi level it is lowest (0.063) at +0.60 eV.", "The remaining notes are on the crystal's structure and ground state.", "The crystal lies 7 meV per atom above another structure of this formula, one built by analogy with a form of Ru₄AlSi₃, in space group I4/mmm."]}, "run_times": {"this_property": ["Our DFT code, r²SCAN single point with density of states (8 atoms, 10×10×10 k-mesh, 18×18×18 k-mesh for the density of states): 36 s on 16 vCPUs (Intel Xeon)."]}}